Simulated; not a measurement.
{"subject": "Segregation of Au to the Σ13 (320)[001] symmetric tilt boundary of Cu (fcc)", "series": ["Guests at the Σ13 (320)[001] symmetric tilt boundary of Cu (fcc), in which the guest changes", "Au at the grain boundaries of Cu (fcc), in which the boundary changes", "Au at the Σ13 (320)[001] symmetric tilt boundary of fcc metals, in which the host changes"], "method": "Plane-wave PAW r²SCAN, at a cutoff of 450 eV, with no spin–orbit coupling, zero-point energy or entropy. The periodic cell has 150 sites and one guest for every 0.69 nm² of the boundary, 8.4 Å from its images. Its size is fixed, and its second boundary, whose atoms are held, is 12.6 Å away. The learned potential PET-MAD proposed forms at the boundary from 23 starts. r²SCAN relaxed 7 of those forms, mostly the likeliest to be lowest. The perfect crystal, in a cell of 108 sites, was searched likewise. The starts had the guest both on sites and in holes, and an atom that it replaces goes to the perfect crystal. A guest beside a vacancy wasn't tried, and a large one may lie lower there. Relaxations ran to 0.015 eV/Å, looser than the program's default, on 6 k-points with a Gaussian smearing of 0.25 eV. Each energy is a single point on 35 k-points, at a smearing of 0.15 eV, with a search for lower electronic states, extrapolated to no smearing. In those the program solves a few k-points and interpolates to the rest, which isn't its default, and the search's trials take a coarser mesh. The other cells' meshes are about as dense. The other methods are such single points on r²SCAN's lowest structures, scaled to their own volume of Cu: PBEsol (360 eV, lengths × 0.9964) and RPBE (360 eV, lengths × 1.0269). Neighbours are an element's atoms up to 1.25 times as far as its nearest. A segregation energy is a form's energy less that of the guest's lowest form in the perfect crystal, so a negative one means that the boundary binds it. Whether the guest would dissolve or precipitate isn't tested.", "known_errors": "In our tests on 14 cases in metals, twice the area moved the lowest segregation energy by 0.04 eV on average (6% of the mean size, and at most 0.20 eV), and the change in the work of separation by 0.05 eV on average (5% of the mean size, and at most 0.39 eV). Harder searches on other potentials found a form over 0.05 eV lower, in the bulk or at the boundary, in none of 40 random cases, and on the faces in 1 of 40.", "lab_check": "This sort missed its lab check, of segregation energies in metals. Differences between guests' enthalpies in one metal were off by 0.43 eV, or 139% of their measured size. The median of three of our higher-energy boundaries stood for a polycrystal. Ours is the lowest site's energy at 0 K, while a measurement is made hot, and averages over many sites.", "clean_boundary": {"method": "r²SCAN", "crystal": "fcc", "sigma": 13, "disorientation_deg": 22.62, "energy_J_m2": 0.842, "excess_volume_A": 0.23, "work_of_separation_J_m2": 3.01, "roomiest_hole_radius_A": 1.97, "roomiest_hole_radius_in_the_bulk_A": 1.79, "repeat_in_coincidence_cells": 1, "found_by": "A search of 3,648 trials on interatomic potentials, ranked by the learned PET-MAD, varied the grains' slide, the boundary's number of atoms and its repeat, at the crystal's composition. r²SCAN relaxed the lowest candidates, and this is the lowest of those that ended soundly, or the simplest that ties with it. Another form lies within 3% of its energy."}, "in_the_perfect_crystal": [{"form": "in place of Cu", "r²SCAN": {"site_without_the_guest": {"neighbours": "12 Cu at a mean 2.53 Å", "Voronoi_volume_A3": 11.4}, "guest_to_neighbours_A": {"Cu": [2.6, 2.6, 2.6, 2.6, 2.6, 2.6, 2.6, 2.6, 2.6, 2.6, 2.6, 2.6]}, "guest_Voronoi_volume_A3": 12.4, "largest_move_of_the_host_A": 0.07, "guest_Bader_charge_e": -0.59}}], "at_the_boundary": [{"form": "in place of Cu, on the plane (the roomiest site)", "such_places_per_nm2": 4.34, "r²SCAN": {"site_without_the_guest": {"neighbours": "13 Cu at a mean 2.68 Å", "Voronoi_volume_A3": 13.4}, "guest_to_neighbours_A": {"Cu": [2.69, 2.69, 2.7, 2.7, 2.7, 2.7, 2.71, 2.71, 2.71, 2.71, 2.76, 2.83, 2.83]}, "guest_Voronoi_volume_A3": 14.2, "largest_move_of_the_host_A": 0.08, "guest_Bader_charge_e": -0.51, "segregation_energy_eV": -0.65}}, {"form": "in place of Cu, 1.7 Å from the plane", "such_places_per_nm2": 8.68, "r²SCAN": {"site_without_the_guest": {"neighbours": "11 Cu at a mean 2.56 Å", "Voronoi_volume_A3": 12.5}, "guest_to_neighbours_A": {"Cu": [2.5, 2.5, 2.53, 2.61, 2.61, 2.67, 2.67, 2.71, 2.77, 2.78, 2.78]}, "guest_Voronoi_volume_A3": 13.7, "largest_move_of_the_host_A": 0.15, "guest_Bader_charge_e": -0.52, "segregation_energy_eV": -0.27}}, {"form": "in place of Cu, 1.3 Å from the plane", "such_places_per_nm2": 8.68, "r²SCAN": {"site_without_the_guest": {"neighbours": "12 Cu at a mean 2.56 Å", "Voronoi_volume_A3": 11.8}, "guest_to_neighbours_A": {"Cu": [2.53, 2.58, 2.58, 2.59, 2.6, 2.6, 2.65, 2.69, 2.69, 2.7, 2.7, 2.7]}, "guest_Voronoi_volume_A3": 12.9, "largest_move_of_the_host_A": 0.15, "guest_Bader_charge_e": -0.58, "segregation_energy_eV": -0.2}}, {"form": "in place of Cu, 2.7 Å from the plane", "such_places_per_nm2": 8.68, "r²SCAN": {"site_without_the_guest": {"neighbours": "12 Cu at a mean 2.55 Å", "Voronoi_volume_A3": 11.8}, "guest_to_neighbours_A": {"Cu": [2.57, 2.57, 2.58, 2.59, 2.59, 2.59, 2.64, 2.64, 2.67, 2.67, 2.71, 2.77, 3.19]}, "guest_Voronoi_volume_A3": 12.8, "largest_move_of_the_host_A": 0.17, "guest_Bader_charge_e": -0.57, "segregation_energy_eV": -0.17}}, {"form": "in place of Cu, on the plane", "such_places_per_nm2": 4.34, "r²SCAN": {"site_without_the_guest": {"neighbours": "11 Cu at a mean 2.51 Å", "Voronoi_volume_A3": 11.8}, "guest_to_neighbours_A": {"Cu": [2.55, 2.55, 2.57, 2.57, 2.57, 2.57, 2.59, 2.59, 2.59, 2.59, 2.71]}, "guest_Voronoi_volume_A3": 12.9, "largest_move_of_the_host_A": 0.11, "guest_Bader_charge_e": -0.56, "segregation_energy_eV": -0.07}}, {"form": "on a site of Cu, whose atom it has pushed into a hole, 1.3 Å from the plane", "such_places_per_nm2": 8.68, "r²SCAN": {"site_without_the_guest": {"neighbours": "12 Cu at a mean 2.56 Å", "Voronoi_volume_A3": 11.8}, "guest_to_neighbours_A": {"Cu": [2.59, 2.6, 2.62, 2.62, 2.63, 2.63, 2.68, 2.73, 2.74, 2.74, 2.75, 2.79, 2.79]}, "guest_Voronoi_volume_A3": 13.3, "largest_move_of_the_host_but_for_the_pushed_atom_A": 0.57, "guest_Bader_charge_e": -0.55, "segregation_energy_eV": -0.06}}, {"form": "in place of Cu, 1.1 Å from the plane (the tightest site)", "such_places_per_nm2": 8.68, "r²SCAN": {"site_without_the_guest": {"neighbours": "10 Cu at a mean 2.46 Å", "Voronoi_volume_A3": 11.3}, "guest_to_neighbours_A": {"Cu": [2.38, 2.49, 2.5, 2.5, 2.57, 2.57, 2.62, 2.62, 2.64, 2.68]}, "guest_Voronoi_volume_A3": 12.9, "largest_move_of_the_host_A": 0.21, "guest_Bader_charge_e": -0.58, "segregation_energy_eV": 0.1}}], "lowest_form": {"segregation_energy_eV": {"r²SCAN": -0.65, "PBEsol": -0.63, "RPBE": -0.5}, "agreement": "The methods agree on the sign. In r²SCAN, PBEsol and RPBE the boundary binds the guest. They span 0.15 eV, or 23% of the largest."}, "cohesion": {"method": "The cell is parted at the weakest cut that was found for the clean boundary (others may be as weak) by 13 Å of vacuum, with a dipole correction, and relaxed. The change in the work of separation is the guest's energy on the faces less that in its lowest form at the boundary (Rice and Wang's measure), so a positive one strengthens it and a negative one embrittles it. This is ideal brittle parting, with no plasticity, and it matters only as far as the guest gathers there. r²SCAN relaxed 4 of the potential's forms on the faces.", "lab_check": "This sort passed its lab check, of the sign of a guest's effect on cohesion in metals. Most of those measurements are loose, and the size of the change is unchecked.", "with_the_guest_in_its_lowest_form_on_or_just_under_either_face": {"form": "added, 0.7 Å beyond the outermost plane of a face", "r²SCAN": {"guest_to_neighbours_A": {"Cu": [2.59, 2.59, 2.59, 2.6, 2.6, 2.6]}, "largest_move_of_the_host_A": 0.08, "guest_Bader_charge_e": -0.45, "change_in_work_function_eV": 0.12, "segregation_energy_eV": -0.69}, "change_in_work_of_separation_eV_per_guest": {"r²SCAN": -0.04, "PBEsol": 0.05, "RPBE": -0.11}, "at_this_coverage": {"r²SCAN": {"J_m2": -0.01, "percent_of_the_clean_work": -0.3}}, "agreement": "In RPBE it lowers the work of separation of the boundary. In r²SCAN and PBEsol the value is within 0.05 eV of zero. They span 0.16 eV, or 145% of the largest."}, "with_the_guest_left_where_that_cut_finds_it": {"form": "in place of Cu, 0.2 Å beneath the outermost plane of a face", "r²SCAN": {"site_without_the_guest": {"neighbours": "7 Cu at a mean 2.48 Å"}, "guest_to_neighbours_A": {"Cu": [2.59, 2.6, 2.61, 2.61, 2.61, 2.61, 2.7]}, "largest_move_of_the_host_A": 0.09, "guest_Bader_charge_e": -0.45, "change_in_work_function_eV": 0.07, "segregation_energy_eV": -0.6}, "change_in_work_of_separation_eV_per_guest": {"r²SCAN": 0.05, "PBEsol": 0.1, "RPBE": 0.0}, "at_this_coverage": {"r²SCAN": {"J_m2": 0.01, "percent_of_the_clean_work": 0.4}}, "agreement": "In PBEsol it raises the work of this parting, which isn't the easiest. In r²SCAN and RPBE the value is within 0.05 eV of zero. They span 0.10 eV, or 100% of the largest."}}, "structure": {"about": "The lowest form at the boundary, relaxed in r²SCAN, in Å, from the guest outwards. The boundary is normal to z.", "cell": [[5.363, 6.446, 0.0], [-5.363, 6.446, 0.0], [0.0, 0.0, 25.242]], "atoms": "Au 0.00 0.00 0.00; Cu 0.00 -2.43 -1.15; Cu 0.00 -2.43 1.15; Cu -1.80 -0.90 1.81; Cu -1.80 -0.90 -1.81; Cu 1.80 -0.90 -1.81; Cu 1.80 -0.90 1.81; Cu -1.80 1.55 -1.30; Cu 1.80 1.55 -1.30; Cu -1.80 1.55 1.30; Cu 1.81 1.55 1.30; Cu 0.00 2.76 0.00; Cu 0.00 0.55 2.77; Cu 0.00 0.55 -2.77; Cu -3.58 0.03 0.00; Cu 3.58 0.03 0.00; Cu 0.00 3.04 2.46; Cu 0.00 3.04 -2.46; Cu 0.00 -1.89 -3.46; Cu 0.00 -1.89 3.46; Cu -1.79 -3.75 0.00; Cu 1.79 -3.75 0.00; Cu -3.58 0.53 2.74; Cu -3.58 0.53 -2.74; Cu 3.58 0.53 2.74; Cu 3.58 0.53 -2.74; Cu -1.79 -3.42 -2.46; Cu 1.79 -3.42 -2.46; Cu -1.79 -3.42 2.46; Cu 1.79 -3.42 2.46; Cu -1.80 4.06 1.14; Cu 1.80 4.06 -1.13; Cu -1.80 4.06 -1.13; Cu 1.80 4.06 1.14; Cu -1.79 -0.42 4.31; Cu -1.79 -0.42 -4.31; Cu 1.79 -0.42 4.31; Cu 1.79 -0.42 -4.31; Cu -1.79 2.03 3.84; Cu -1.79 2.03 -3.84; Cu 1.79 2.03 -3.84; Cu 1.79 2.03 3.84; Cu 0.00 -4.93 -1.27; Cu 0.00 -4.93 1.27; Cu 3.58 -1.89 -3.45; Cu -3.58 -1.89 -3.45; Cu -3.58 -1.89 3.45; Cu 3.58 -1.89 3.45; Cu 0.00 1.05 5.28; Cu 0.00 1.05 -5.28; Cu 0.00 5.55 1.74; Cu 0.00 5.55 -1.74; Cu 0.00 -4.41 -3.83; Cu 0.00 -4.42 3.83; Cu 1.79 -2.90 -4.90; Cu -1.79 -2.90 -4.90; Cu -1.79 -2.90 4.90; Cu 1.79 -2.90 4.90; Cu 0.00 -1.41 5.87; Cu 0.00 -1.41 -5.87; Cu 0.00 3.55 -4.90; Cu 0.00 3.55 4.90; Cu -3.58 1.05 5.27; Cu 3.58 1.05 5.27; Cu -3.58 1.05 -5.27; Cu 3.58 1.05 -5.27; Cu -1.79 0.07 6.78; Cu 1.79 0.07 6.78; Cu -1.79 0.07 -6.78; Cu 1.79 0.07 -6.78; Cu -3.58 -1.41 5.87; Cu 3.58 -1.41 -5.87; Cu -3.58 -1.41 -5.87; Cu 3.58 -1.41 5.87; Cu -1.79 2.55 6.32; Cu 1.79 2.55 6.32; Cu 1.79 2.55 -6.32; Cu -1.79 2.55 -6.32; Cu 0.00 6.02 4.30; Cu 0.00 6.03 -4.30; Cu 0.00 -3.89 6.32; Cu 0.00 -3.89 -6.32; Cu 0.00 1.56 7.75; Cu 0.00 1.56 -7.75; Cu -1.79 -2.39 7.37; Cu 1.79 -2.39 -7.37; Cu -1.79 -2.39 -7.37; Cu 1.79 -2.39 7.37; Cu 0.00 -0.92 8.35; Cu 0.00 -0.92 -8.35; Cu 0.00 4.05 -7.37; Cu 0.00 4.05 7.37; Cu -3.58 1.56 7.74; Cu 3.58 1.56 7.74; Cu -3.58 1.56 -7.75; Cu 3.58 1.56 -7.75; Cu -3.58 -0.92 8.34; Cu 3.58 -0.92 8.34; Cu 3.58 -0.92 -8.35; Cu -3.58 -0.92 -8.35; Cu 0.00 -6.38 6.77; Cu 0.00 -6.38 -6.77; Cu -1.79 0.55 9.19; Cu 1.79 0.55 9.19; Cu -1.79 0.55 -9.19; Cu 1.79 0.55 -9.19; Cu 0.00 -3.37 8.81; Cu 0.00 -3.37 -8.81; Cu -1.79 3.08 8.81; Cu 1.79 3.08 8.81; Cu 1.79 3.08 -8.81; Cu -1.79 3.08 -8.81; Cu -1.79 -1.87 9.91; Cu 1.79 -1.87 9.91; Cu -1.79 -1.87 -9.91; Cu 1.79 -1.87 -9.91; Cu 0.00 2.07 10.17; Cu 0.00 2.07 -10.17; Cu 0.00 -0.45 10.88; Cu 0.00 -0.45 -10.89; Cu 0.00 4.57 9.91; Cu 0.00 4.57 -9.91; Cu 0.00 -5.90 9.19; Cu 0.00 -5.90 -9.19; Cu -3.58 2.07 10.17; Cu 3.58 2.07 10.17; Cu -3.58 2.07 -10.17; Cu 3.58 2.07 -10.17; Cu -3.57 -0.45 10.88; Cu 3.58 -0.45 10.88; Cu -3.57 -0.45 -10.89; Cu 3.58 -0.45 -10.89; Cu -1.79 1.05 11.49; Cu 1.79 1.05 11.49; Cu -1.79 1.05 -11.49; Cu 1.79 1.05 -11.49; Cu 0.00 -2.87 11.35; Cu 0.00 -2.87 -11.35; Cu 1.79 3.58 11.35; Cu -1.79 3.58 11.35; Cu 1.79 3.58 -11.35; Cu -1.79 3.58 -11.35; Cu 0.00 -5.40 11.49; Cu 0.00 -5.40 -11.49; Cu -1.79 -1.38 12.62; Cu 1.79 -1.38 12.62; Cu 0.00 2.40 12.62; Cu -1.79 -4.05 12.62; Cu 1.79 -4.05 12.62; Cu 0.00 5.07 12.62"}, "run_times": ["relaxations with the learned potential PET-MAD, which propose the guest's sites, 3 runs (108 to 150 atoms): 97 to 204 s each on 16 vCPUs (AMD EPYC).", "r²SCAN relaxation, 4 runs (108 to 109 atoms): 80 to 348 s each on 8 vCPUs (AMD EPYC).", "r²SCAN single point, with a search for lower electronic states, in the DFT code, 4 runs (108 to 150 atoms): 354 to 1,244 s each on 16 vCPUs (AMD EPYC, Intel Xeon).", "PBEsol stresses of the perfect crystal, for its lattice, in the DFT code (1 atoms): 4 s on 16 vCPUs (AMD EPYC).", "PBEsol single point, with a search for lower electronic states, in the DFT code, 2 runs (108 atoms): 319 to 320 s each on 8 vCPUs (AMD EPYC).", "RPBE stresses of the perfect crystal, for its lattice, in the DFT code (1 atoms): 5 s on 16 vCPUs (AMD EPYC).", "RPBE single point, with a search for lower electronic states, in the DFT code, 2 runs (108 atoms): 384 to 466 s each on 8 vCPUs (AMD EPYC).", "r²SCAN relaxation, 10 runs (150 to 151 atoms): 105 to 279 s each on 16 vCPUs (AMD EPYC, AMD EPYC 9755, Intel Xeon, Intel Xeon 6975P-C).", "r²SCAN single point, with a search for lower electronic states, in the DFT code, 10 runs (150 to 151 atoms): 47 to 68 s each on one H100.", "PBEsol single point, with a search for lower electronic states, in the DFT code (150 atoms): 774 s on 16 vCPUs (AMD EPYC 9755).", "PBEsol single point, with a search for lower electronic states, in the DFT code, 2 runs (150 atoms): 21 to 34 s each on one H200.", "RPBE single point, with a search for lower electronic states, in the DFT code (150 atoms): 642 s on 16 vCPUs (Intel Xeon 6975P-C).", "RPBE single point, with a search for lower electronic states, in the DFT code, 2 runs (150 atoms): 21 to 28 s each on one H200.", "r²SCAN relaxation (150 atoms): 16 s on one H200.", "r²SCAN relaxation, 5 runs (150 to 151 atoms): 15 to 21 s each on one H100.", "PBEsol single point, with a search for lower electronic states, in the DFT code, 2 runs (150 to 151 atoms): 32 to 39 s each on one H100.", "RPBE single point, with a search for lower electronic states, in the DFT code, 2 runs (150 to 151 atoms): 32 to 36 s each on one H100."]}